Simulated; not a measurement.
{"formula": "RaSeF6", "space_group": "R-3m", "property": "effective masses", "method": {"name": "r²SCAN without spin–orbit coupling or phonons, as the bare bands' conductivity masses, averaged over each edge's carriers at 300 K", "program": "The DFT code and BoltzTraP2 26.3.1", "known_error": "In our tests against HSE06 with spin–orbit coupling, r²SCAN's mean masses were 8% off for the electrons of 12 semiconductors and 13% off for the holes of nine, which were mostly too light."}, "notes": ["A carrier's mass is the harmonic mean over directions.", "The distance to the next band is the least at one k-point, among the states within 0.1 eV of the edge.", "Spin–orbit coupling on its heavy atoms can change the masses markedly.", "Coordinates of k are in the reciprocal axes of the conventional cell.", "The remaining notes are on the crystal's structure and ground state.", "Nearly all the compounds of Ra from which the hull is built are copies of like elements' compounds, so a missing competing phase is likelier than usual.", "The gap of a halide in r²SCAN is typically 25 to 35% too narrow, by our tests.", "With spin–orbit coupling a gap in r²SCAN is usually too narrow, so it needn't be nearer the real one than the gap without."], "values": {"electron_mass_mₑ": 2.1, "electron_masses_by_direction_mₑ": {"in the ab plane": 2.6, "along c": 1.4}, "electron_density_of_states_mass_mₑ": 5.6, "effective_density_of_conduction_states_at_300_K_per_cm3": 3.3e+20, "conduction_bottom_at": "zone-boundary point k = (0.5, 0, 0.5)", "distance_to_the_next_conduction_band_eV": 0.04, "hole_mass_mₑ": 2.8, "hole_masses_by_direction_mₑ": {"in the ab plane": 4.2, "along c": 1.7}, "hole_density_of_states_mass_mₑ": 7.3, "effective_density_of_valence_states_at_300_K_per_cm3": 5e+20, "valence_top_at": "near k = (0.04, 0, 0.79)", "distance_to_the_next_valence_band_eV": 1.99}, "structure": {"cell": {"a": 7.639, "c": 7.461}, "sites": [["Ra", "3a", 0, 0, 0], ["Se", "3b", 0, 0, 0.5], ["F", "18h", 0.1162, 0.8838, 0.6597]], "relaxed_in": "r²SCAN", "starting_structure": "a guess, made by putting other elements into another crystal's structure, with its cell estimated from like compounds, by learned potentials and a fit to DFT's volumes"}, "ground_state": {"method": "r²SCAN", "program": "dft", "energy_above_hull_meV_per_atom": 31, "magnetic_order": "none"}, "run_times": {"this_property": ["r²SCAN single point with band energies, 2 runs (8 atoms, 108 k-points): 5 s (bands at 1 k-point) and 11 s (bands at 65 k-points) on 4 vCPUs (Intel Xeon).", "r²SCAN single point with band energies, 4 runs (8 atoms, 108 k-points): from 7 s (bands at 276 k-points) to 14 s (bands at 320 k-points) on 16 vCPUs (Intel Xeon), summing to 43 s.", "BoltzTraP2, band interpolation and Boltzmann transport (8 atoms, 3 bands, 565 irreducible k-points): 7 s on 4 vCPUs (Intel Xeon).", "Together these used 13 vCPU-minutes."]}}